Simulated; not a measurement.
{"series": "Tensile strength of grain boundaries in WSi2 (C11b): twins by 180° about the boundary's normal", "what_changes": "the plane", "about": "These values are gathered from the members' own records, and the series may have further members that aren't given here. A pair of members is compared in the methods that have both. The methods disagree on it if two put it in opposite orders, each by more than any stated margin, and it's otherwise too close to tell if one is within that margin. Signs are counted likewise. A percentage is null where the mean size is within the margin. Agreement between methods doesn't show that they're right.", "quantities": [{"quantity": "the ideal tensile strength, in GPa", "methods_and_checks": ["Plane-wave PAW DFT in VASP 6.6.1 (our patched build, which its runs name), at 0 K, without vibrations or spin–orbit coupling. A periodic bicrystal is stretched along its boundaries' normal, with its width held at the bulk's and no shear strain, and its atoms are relaxed at each step. The strength is the highest normal stress on that path. r²SCAN, PBEsol and RPBE each have a path of their own, on their own lattice and with their own random shaking. The cell is too small for a crack or a dislocation to start locally, so this is an ideal strength, far above a real one. In our tests, other shaking and a finer k-mesh changed 15 strengths of six boundaries by a median 2%, but one by over 10% (Cu with Bi), and moved Cu's stresses before the peak by up to 9% of its strength, and Al's by about 5%. Merely rerunning an Ir boundary that rearranges changed its strength by up to 12%. Doubling the cell's narrow side lowered the strength of Mo's Σ5 (310) by 11%, and made the Σ3 (111) of Mo and W give way sooner too, but didn't change that of NiAl's Σ5 (310). A second code, our DFT code, with the unstretched cell's height and shear relaxed, gave seven r²SCAN strengths from 5% lower to 0.5% higher. Ideal strengths of grain boundaries have no lab check, as real ones fail from flaws at far lower stresses."], "members": [{"member": "(101)[010] symmetric tilt boundary", "r²SCAN": 41.2, "PBEsol": 38.4, "RPBE": 34.8}, {"member": "(112)[1-10] symmetric tilt boundary", "r²SCAN": 23.6, "PBEsol": 27.3, "RPBE": 23.1}], "agreement": {"margin": 2.1, "all methods": {"on_each_member's_sign": {"agree": 2, "disagree": 0}, "on_each_pair's_order": {"agree": 1, "disagree": 0}}, "PBEsol against r²SCAN": {"on_each_member's_sign": {"agree": 2, "disagree": 0}, "on_each_pair's_order": {"agree": 1, "disagree": 0}, "mean_difference": 0.45, "mean_absolute_difference_as_percent_of_the_mean_size": 10.0, "mean_absolute_difference_in_changes_between_members_as_percent_of_their_mean_size": 36.9}, "RPBE against r²SCAN": {"on_each_member's_sign": {"agree": 2, "disagree": 0}, "on_each_pair's_order": {"agree": 1, "disagree": 0}, "mean_difference": -3.45, "mean_absolute_difference_as_percent_of_the_mean_size": 10.6, "mean_absolute_difference_in_changes_between_members_as_percent_of_their_mean_size": 33.5}}}, {"quantity": "its change from that of the perfect crystal, or of the weaker grain where they differ, in per cent", "methods_and_checks": ["Plane-wave PAW DFT in VASP 6.6.1 (our patched build, which its runs name), at 0 K, without vibrations or spin–orbit coupling. A periodic bicrystal is stretched along its boundaries' normal, with its width held at the bulk's and no shear strain, and its atoms are relaxed at each step. The strength is the highest normal stress on that path. r²SCAN, PBEsol and RPBE each have a path of their own, on their own lattice and with their own random shaking. The cell is too small for a crack or a dislocation to start locally, so this is an ideal strength, far above a real one. In our tests, other shaking and a finer k-mesh changed 15 strengths of six boundaries by a median 2%, but one by over 10% (Cu with Bi), and moved Cu's stresses before the peak by up to 9% of its strength, and Al's by about 5%. Merely rerunning an Ir boundary that rearranges changed its strength by up to 12%. Doubling the cell's narrow side lowered the strength of Mo's Σ5 (310) by 11%, and made the Σ3 (111) of Mo and W give way sooner too, but didn't change that of NiAl's Σ5 (310). A second code, our DFT code, with the unstretched cell's height and shear relaxed, gave seven r²SCAN strengths from 5% lower to 0.5% higher. Ideal strengths of grain boundaries have no lab check, as real ones fail from flaws at far lower stresses."], "members": [{"member": "(101)[010] symmetric tilt boundary", "r²SCAN": -9.7, "PBEsol": -11.9, "RPBE": -12.2}, {"member": "(112)[1-10] symmetric tilt boundary", "r²SCAN": -36.2, "PBEsol": -25.2, "RPBE": -28.8}], "agreement": {"margin": 10.0, "all methods": {"on_each_member's_sign": {"agree": 1, "disagree": 0, "too_close_to_tell": 1}, "on_each_pair's_order": {"agree": 1, "disagree": 0}}, "PBEsol against r²SCAN": {"on_each_member's_sign": {"agree": 1, "disagree": 0, "too_close_to_tell": 1}, "on_each_pair's_order": {"agree": 1, "disagree": 0}, "mean_difference": 4.4, "mean_absolute_difference_as_percent_of_the_mean_size": 28.8, "mean_absolute_difference_in_changes_between_members_as_percent_of_their_mean_size": 49.8}, "RPBE against r²SCAN": {"on_each_member's_sign": {"agree": 1, "disagree": 0, "too_close_to_tell": 1}, "on_each_pair's_order": {"agree": 1, "disagree": 0}, "mean_difference": 2.45, "mean_absolute_difference_as_percent_of_the_mean_size": 21.6, "mean_absolute_difference_in_changes_between_members_as_percent_of_their_mean_size": 37.4}}}]}